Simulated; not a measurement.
{"formula": "La2GeAt2", "space_group": "R-3m", "property": "Bader charges", "method": {"name": "r²SCAN+rVV10, with Bader's analysis of the density", "program": "our DFT code", "known_error": "In our tests on over 100 crystals, our DFT code's and VASP's mean charges of an element differed by 0.01 e in the median, and by about 0.3 e at most, in perchlorates, where our DFT code's match a calculation with all the electrons."}, "notes": ["A Bader charge is not an oxidation state: in a salt it's usually smaller, and in an alloy it also counts how the atoms share the space.", "Our own script averages the atoms' charges, and gives any maximum of the density on a bond between two like atoms of a non-metal or metalloid to those atoms.", "The values leave out spin–orbit coupling.", "The remaining notes are on the crystal's structure and ground state.", "Nearly all the compounds of At from which the hull is built are copies of like elements' compounds, so a missing competing phase is likelier than usual.", "Spin–orbit coupling, left out unless a result names it, is strong in At. In our r²SCAN tests it raised four astatides' formation energies by 0.2 eV per At atom, lowered KAtF₄'s by as much, and narrowed the astatides' gaps by up to 0.9 eV.", "The ground state's two gaps alone don't show whether spin–orbit coupling has inverted the bands.", "With spin–orbit coupling a gap in r²SCAN+rVV10 is usually too narrow, unless the bands are inverted, so it needn't be nearer the real one than the gap without."], "caution": "The crystal's structure or ground state is in some doubt; see the notes after the results.", "values": {"mean_charges_e": {"La": 1.61, "Ge": -1.92, "At": -0.65}, "mean_basin_volumes_Å3": {"La": 24.6, "Ge": 38.7, "At": 53.0}}, "structure": {"cell": {"a": 4.492, "c": 33.33}, "sites": [["La", "6c", 0, 0, 0.3834], ["Ge", "3a", 0, 0, 0], ["At", "6c", 0, 0, 0.2177]], "relaxed_in": "r²SCAN+rVV10", "starting_structure": "a guess, made by putting other elements into another crystal's structure, with its cell estimated from like compounds, by learned potentials and a fit to DFT's volumes"}, "ground_state": {"method": "r²SCAN+rVV10", "program": "our DFT code", "energy_above_hull_meV_per_atom": 0, "magnetic_order": "none"}, "notes_on_the_results": {"notes": ["The remaining notes are on the crystal's structure and ground state.", "At its size, the gap in r²SCAN+rVV10 is typically 20 to 40% too narrow, by our tests, and can be under half the real one."]}, "run_times": {"this_property": ["Our DFT code, r²SCAN+rVV10 single point with Bader charges (5 atoms, 242 k-points): 43 s on 4 vCPUs (Intel Xeon)."]}}